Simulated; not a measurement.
{"reaction": "WOCl4 + SiCl3 → WOCl3 + SiCl4", "what": "Abstraction in the gas: SiCl3 takes Cl from W.", "about": "One reaction of two uncharged molecules in the gas. The first is a precursor for atomic layer or chemical vapour deposition, a fragment of one or the product of its earlier exchanges, and the other a co-reactant, etchant, by-product or radical that it may meet. Such reactions run where doses overlap, and are only analogues of those on a surface. The reaction was listed by rule, so the same pair may react faster in another way, and its molecules may never have been made. Each is taken as a monomer, though some, such as BH3 and many of Al's, dimerise. Formulas show which atoms are joined, and no multiple bonds.", "method": {"program": "PySCF 2.15.1, in Gaussian basis sets with density fitting. Elements beyond Kr have scalar-relativistic core potentials, and lighter ones no relativity.", "search": "The learned potential OrbMol-v2 searched each molecule's shapes, conformers and spins. It sought the path from random guesses with the bonds half made, and by drawing the free molecules together, and followed each saddle down on both sides. Isomers of one complex are taken to interconvert freely.", "structures": "The lowest few forms of each molecule and the lowest path's saddles were relaxed in ωB97X-D3(BJ), in def2-TZVP with def2-SVP on C and H. So were that path's intermediates, and the reactants' complex and the deepest one where the potential binds them by over 34 kJ/mol, in one whole spin. That functional also gave the harmonic vibrations (by finite differences), the dipoles, the Mayer bond orders and the Hirshfeld charges, whose free atoms are spherical, spin-restricted Hartree–Fock ones.", "energies": "Single points on those structures in def2-TZVPD, with no counterpoise correction. ωB97M-V is the main method, and each molecule has the spin that is lowest in it. Open shells are unrestricted, and so is a singlet saddle, pair's complex or molecule with a partly filled d shell, where ωB97X-D3(BJ) finds that lower. Those states were tested for stability only in that functional, from which the others start. The d⁰ molecules of Cr, Ru and Os were tested too, unless a doubt says otherwise, but are taken as open shells only where all four functionals prefer that by 8 kJ/mol or more, since exact exchange favours it. Other singlet molecules are restricted and untested. r²SCAN has no exact exchange, and usually puts barriers too low. Spin–orbit coupling is left out, but for the levels of free O, OH and halogen atoms, which are from separate first-order PBE0 runs in our DFT code.", "CCSD(T)": "On restricted Hartree–Fock orbitals with a frozen core, in def2-TZVPP, plus MP2's change on going to def2-QZVPP. It isn't extrapolated to a complete basis. Transition metals' outer s and p shells, and the d shells of Ga to Br and In to I, are correlated in these valence bases with no counterpoise correction, which overbinds their saddles and complexes (by up to 26 kJ/mol, or 39%, in a few tests in MP2).", "thermal_terms": "Ideal gases at 1 bar, of rigid rotors with unscaled harmonic vibrations, each in one conformer. The entropy of modes under about 100 cm⁻¹ is damped by Grimme's formula. All the methods share these terms.", "rates": "Transition-state theory from the free reactants over each saddle, with Eckart's tunnelling. That is in series with their meeting, as hard spheres 5 Å across, and with the products' parting, by detailed balance with such a meeting (or for a single product, with its falling apart at kT/h). They're forward rates, in the limit of high pressure, with any complex in a steady state. An error of 10 kJ/mol changes one eightfold at 300 °C. The shared entropies' error can be tenfold too, and isn't in the spread."}, "known_errors": ["Against measurements on small molecules, ωB97M-V missed three of our five marks. Its reaction enthalpies are off by 7 kJ/mol on average (8%) in 27 cases with no transition metal, which passed, and by 20 (24%) in 14 with one, which missed. Its 16 rates of abstraction are off threefold on average, which passed. Its 12 other rates are off twentyfold, and their changes between like cases by 106%, which missed. The worst are its only two of transition metals: Ti(NMe2)4 with NH3 is ten million times too slow, for no known reason, and Fe(CO)4 with H2, which changes spin, 20,000 times too fast. Its 20 activation energies are off by 7 kJ/mol (42%), which missed. In that order CCSD(T), which lacks that Ti case, is off by 6%, 16%, elevenfold, eightfold and 21%. Four more cases have no calculated rate. Nearly all the rates are of silanes and germanes, and none is of Mo, W, Ru, Rh or Ir, nor of an exchange between centres, a silylation, an addition to an oxo or a transfer of O.", "In 47 random cases with a rate, most of them small, a separate search from other random starts gave one over ten times higher in 1 (2%), by 300,000 times, and over ten times lower in 2.", "DFT refines only the potential's lowest saddle for a stage, unless that fails. "], "molecules": {"WOCl4": {"spin": "singlet", "reacting_bonds": ["W–Cl 2.28 Å, order 1.10"], "charges_e": ["W +0.69"], "dipole_D": 0.46, "symmetry_number": 4}, "SiCl3": {"spin": "doublet", "dipole_D": 0.59, "symmetry_number": 3}, "WOCl3": {"spin": "doublet", "charges_e": ["W +0.63"], "dipole_D": 1.29, "symmetry_number": 1}, "SiCl4": {"spin": "singlet", "reacting_bonds": ["Si–Cl 2.02 Å, order 1.25"], "charges_e": ["Si +0.34"], "dipole_D": 0.01, "symmetry_number": 12}}, "reaction_enthalpy_at_298_K_kJ_mol": {"ωB97M-V": -194.1, "PW6B95-D3(BJ)": -163.9, "PBE0-D3(BJ)": -160.1, "r²SCAN-D4": -136.8, "CCSD(T)": -173.4, "range": "57.3 kJ/mol, 35% of their mean size", "signs": "agree"}, "of_which_zero_point_kJ_mol": 0.5, "reaction_entropy_at_298_K_J_mol_K": 8.1, "ωB97M-V_reaction_free_energy_at_1_bar_kJ_mol": {"100 °C": -196.9, "200 °C": -197.3, "300 °C": -197.6, "400 °C": -197.9}, "paths": [{"whole_spin": "doublet", "tries": 80, "path": "The lowest found. A lower one may exist.", "stages": [{"no_saddle_in_DFT": "On the potential the free reactants can fall together into the products' complex with no barrier. ωB97X-D3(BJ) single points at 20 places on that approach, from +3 to -216 kJ/mol over those molecules in their lowest spins, rise by 4 kJ/mol, so there may be a barrier of up to about that, but a search from their top found no saddle of this reaction."}], "lowest_complexes_found": [{"what": "the reactants' complex", "enthalpy_over_the_free_reactants_at_298_K_kJ_mol": {"ωB97M-V": -23.9, "PW6B95-D3(BJ)": -33.6, "PBE0-D3(BJ)": -31.7, "r²SCAN-D4": -24.3, "range": "9.7 kJ/mol, 34% of their mean size", "signs": "agree"}, "entropy_at_298_K_J_mol_K": -156.4, "parting": ["W–Cl 2.30 Å, order 1.08"], "forming": ["Si–Cl 3.34 Å, order 0.03"], "other_bonds_between_the_two": ["W–Si 3.25 Å, order 0.24"], "charge_on_the_first_reactants_atoms_e": -0.04, "spin_on_them": 0.25}]}], "rates": {"no_saddle": "The methods enter only by the reaction's free energy, so their agreement says nothing of the rate's error.", "°C": [100, 200, 300, 400], "log10_rate_constant_cm3_per_molecule_and_s": {"hard spheres": [-9.6, -9.6, -9.6, -9.5]}, "ωB97M-V_log10_chance_per_collision": [0.0, 0.0, 0.0, 0.0], "ωB97M-V_limited_at_300_°C_by": "the reactants' meeting, so this is only a ceiling, and the need to line up can make the real rate far lower"}, "doubts": ["An open 5d shell has strong spin–orbit coupling, which is left out, and can move these energies by tens of kJ/mol.", "Some of these results are doubtful; see the notes after them."], "notes_on_the_results": {"doubts": ["A stage of the doublet path has no saddle in DFT, and its rate takes that stage to be no bottleneck."]}, "run_times": ["search over shapes, conformers and spins, with the learned potential OrbMol-v2, 4 runs (4 to 6 atoms): 10 to 20 s each on 4 vCPUs (AMD EPYC, Intel Xeon).", "ωB97X-D3(BJ) relaxations and vibrations, and single points in four functionals, in PySCF, 2 runs (5 to 6 atoms): 105 to 356 s each on 8 vCPUs (AMD EPYC).", "ωB97X-D3(BJ) relaxations and vibrations, and single points in four functionals, in PySCF (4 atoms): 217 s on 4 vCPUs (AMD EPYC).", "ωB97X-D3(BJ) relaxations and vibrations, and single points in four functionals, in PySCF (5 atoms): 663 s on 16 vCPUs (AMD EPYC).", "search for a reaction's path, with the learned potential OrbMol-v2 (10 atoms): 135 s on 16 vCPUs (AMD EPYC).", "ωB97X-D3(BJ) single points along a path, and a saddle search from its top, in PySCF (10 atoms): 12,182 s on 16 vCPUs (AMD EPYC).", "ωB97X-D3(BJ) relaxation of a complex, its vibrations, and single points in four functionals, in PySCF (10 atoms): 2,865 s on 16 vCPUs (AMD EPYC).", "CCSD(T) in a triple-zeta basis, and MP2 in that and a quadruple-zeta one, in PySCF, 3 runs (4 to 6 atoms): 164 to 892 s each on 8 vCPUs (AMD EPYC).", "CCSD(T) in a triple-zeta basis, and MP2 in that and a quadruple-zeta one, in PySCF (5 atoms): 819 s on 16 vCPUs (AMD EPYC)."]}